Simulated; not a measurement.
{"material": "P6₃/mmc Zr₂InN(0001) on Cmc2₁ Bi₂SiO₅(100)", "family": "metals on semiconductors and insulators", "design": {"substrate": "Bi2SiO5", "film": "Zr2InN", "fit": 1}, "method": "One abrupt interface between two stoichiometric slabs in vacuum, at 0 K, with the film strained to the substrate. Indices are on the axes of each space group's standard setting. Each crystal was relaxed beforehand in r²SCAN+rVV10 in VASP. The learned potential PET-MAD ranked its faces and endings, and with D3 chose the arrangement, and but for magnetic metals and some other magnets set the film's thinning and inner displacements and each slab's far face, which DFT holds as they are. r²SCAN+rVV10 in our DFT code (PAW, 480 eV, dipole correction) relaxed up to 6 Å on each side of the interface, and the same atoms of each slab alone, for up to three pairs of endings. The values are those of the pair with the highest work of separation less the cost of its two cuts, which is the potential's less what the bare slabs gain in DFT. Band edges are those of the unstrained bulk crystals in HSE06, plus any spin–orbit shift from r²SCAN in VASP, lined up by the atoms' potentials in each slab's middle, and followed to the interface along any field there.", "check_against_measurements": {"summary": "The barriers were compared with published measurements on 249 pairs, whatever face was measured and with a pair's two barriers related by its measured gap, and were 0.45 eV off for electrons and 0.53 for holes (root mean square), with the largest misses on wide gaps. Their differences between two substrates under one metal beat predicting none, though for electrons only narrowly without the gaps of over 5 eV, but those between two metals on one substrate didn't: they were 0.44 eV off against 0.38, though 70% of those measured at 0.2 eV or more had the right sign. The works were compared with those of 62 pairs, mostly from liquid drops on ceramics or glass and then raised by 28% (the median by which the solid metals' calculated surface energies exceed their liquids' measured surface tensions), and were 0.76 J/m² too high on average, most of all on nitrides, SiC and diamond, and their differences were worse than predicting none (1.04 against 0.54 J/m²). The dipole is unchecked. Where two metals' barriers were calculated to differ by 0.65 eV or more, the measured difference was typically a third of that, so a ranking of metals is the calculation's, and may not hold in real contacts. The 25 electron barriers that were calculated at 0.6 eV or less, with 1.5 eV or more for holes, were 0.5 eV too low on average. About a fifth of the library was added after this comparison: most of its magnets, ordered alloys and semimetals, every crystal of over 24 atoms, and those with Pr, Nd or a noble gas. Eleven electron barriers with those metals, seven of them Cr's, were then 0.77 eV off, or 0.43 without Cr on BN, which was 2.2 eV too low. Three more were stopped unfinished.", "properties": {"electron barrier": {"bar": "missed, with an error in a change of substrate of 0.63 eV, against a bar of 0.40 and 1.31 for predicting no change", "least_change_taken_as_resolved": "0.65 eV"}, "hole barrier": {"bar": "missed, with an error in a change of substrate of 0.80 eV, against a bar of 0.40 and 1.71 for predicting no change", "least_change_taken_as_resolved": "0.8 eV"}}, "failed": {"a barrier's change between two metals on one substrate": "an error of 0.44 eV, against a bar of 0.40 and 0.38 for predicting no change", "work of separation": "an error in a change of 1.04 J/m², against a bar of 0.45 and 0.54 for predicting no change"}}, "warnings": ["Nothing tests how far the two crystals would react in time, or whether this interface could be grown. Other faces, endings or oxygen contents can give very different values."], "caution": "Some of these results are doubtful; see the notes after them.", "substrate": {"formula": "Bi2SiO5", "space_group": "Cmc2_1", "lattice_lengths_A": [15.134, 5.467, 5.31], "face": "(100)", "cells_in_the_ending": 1, "outer_planes_before_relaxing": "O₂, Bi₂ at 1.3 Å, O₂ at 2.4 Å (the cut goes through a plane of O₄, and leaves it partly filled, with O₂)", "on_the_relaxed_bare_face": "each element's outermost atom lies at a depth of 0.0 Å for O, 1.0 Å for Bi and 3.5 Å for Si", "r2scan_rvv10_gap_without_spin_orbit_coupling_eV": 3.26, "spin_orbit_coupling_included": true, "bare_ionisation_energy_eV": 8.17}, "film": {"formula": "Zr2InN", "space_group": "P6_3/mmc", "lattice_lengths_A": [3.285, 3.285, 14.876], "face": "(0001)", "cells_in_the_ending": 1, "outer_planes_before_relaxing": "Zr, N at 1.3 Å, Zr at 2.5 Å", "on_the_relaxed_bare_face": "each element's outermost atom lies at a depth of 0.0 Å for Zr, 1.3 Å for N and 5.1 Å for In", "note": "The lattice lengths are the unstrained crystal's, and the bare levels the strained film's.", "bare_work_function_eV": 4.64}, "fit": "10 cells of Zr₂InN(0001) on 3 of Bi₂SiO₅(100), with [1-100] along [010], in 87.1 Å² and 224 atoms; the film is strained by −3.0% and −3.9% in the plane and +2.4% along its normal", "values": {"hole_barrier_eV": 2.41, "work_of_separation_J_per_m2": 5.38, "shortest_distance_across_A": 2.05, "interface_dipole_eV": -1.11}, "standard_errors": {}, "definitions": {"hole_barrier_eV": "The Fermi level less the substrate's valence edge.", "work_of_separation_J_per_m2": "The energy to part the interface into two relaxed slabs, with the film still strained.", "shortest_distance_across_A": "The shortest distance between an atom of the substrate and one of the film.", "interface_dipole_eV": "How far joining raises the film's levels against the substrate's, from where a common vacuum level puts them."}, "search": ["the learned potential PET-MAD, with D3's dispersion, relaxed 32 placings of 2 pairs of endings, and has a work of separation of 5.17 J/m² for this one", "Bi₂SiO₅ ends, before relaxing and in one cell of its face, in O₂, Bi₂ at 1.3 Å, O₂ at 2.4 Å (the cut goes through a plane of O₄, and leaves it partly filled, with O₂)", "Zr₂InN ends, before relaxing and in one cell of its face, in Zr, N at 1.3 Å, Zr at 2.5 Å"], "bonding": "shortest distance across 2.05 Å (Zr–O, the film's atom first); contacts within 1.17 times their covalent radii and 0.7 Å of both atoms' shortest: Zr–O 20.7 per nm² at 2.05–2.16 Å", "structure": {"cell_A": [[0.0, 5.467, 0.0], [-15.93, 0.0, 0.0], [0.0, 0.0, 50.4]], "symbols": "O O Bi Bi O O Si Si O O O O Bi Bi O O O O Bi Bi O O Si Si O O O O Bi Bi O O O O Bi Bi O O Si Si O O O O Bi Bi O O O O Bi Bi O O Si Si O O O O Bi Bi O O O O Bi Bi O O Si Si O O O O Bi Bi O O O O Bi Bi O O Si Si O O O O Bi Bi O O O O Bi Bi O O Si Si O O O O Bi Bi O O O O Bi Bi O O Si Si O O O O Bi Bi O O O O Bi Bi O O Si Si O O O O Bi Bi O O In Zr N Zr In Zr N Zr In Zr N Zr In Zr N Zr In Zr N Zr In Zr N Zr In Zr N Zr In Zr N Zr In Zr N Zr In Zr N Zr In Zr N Zr In Zr N Zr In Zr N Zr In Zr N Zr In Zr N Zr In Zr N Zr In Zr N Zr In Zr N Zr In Zr N Zr In Zr N Zr", "substrate_atoms": 144, "positions_from_the_learned_potential_A": [[-8.94, 4.93, 6.5], [-6.29, 0.54, 6.5], [-10.7, 4.47, 7.49], [-8.04, 1.0, 7.49], [-7.47, 4.85, 8.93], [-10.12, 0.62, 8.93], [-10.35, 1.76, 10.05], [-7.7, 3.71, 10.05], [-6.48, 2.57, 9.83], [-9.14, 2.9, 9.83], [-10.28, 1.19, 11.55], [-7.63, 4.29, 11.55], [-7.94, 1.21, 12.56], [-10.6, 4.26, 12.56], [-6.51, 0.05, 13.85], [-9.17, 5.41, 13.85], [-9.17, 2.68, 13.86], [-6.51, 2.79, 13.86], [-10.6, 1.52, 15.14], [-7.94, 3.94, 15.14], [-7.57, 1.78, 16.25], [-10.23, 3.68, 16.25], [-10.34, 4.49, 17.64], [-7.68, 0.98, 17.64], [-6.44, 5.34, 17.64], [-9.1, 0.13, 17.64], [-10.23, 3.68, 19.03], [-7.57, 1.78, 19.03], [-7.94, 3.94, 20.13], [-10.6, 1.52, 20.13], [-6.51, 2.79, 21.41], [-9.17, 2.68, 21.41], [-9.17, 5.41, 21.43], [-6.51, 0.05, 21.43], [-10.6, 4.26, 22.71], [-7.94, 1.21, 22.71], [-7.75, 4.3, 23.55], [-10.16, 1.02, 23.77], [-10.42, 1.82, 25.13], [-7.76, 3.75, 25.07], [-6.44, 2.79, 25.25], [-9.16, 2.88, 25.37], [-10.69, 0.88, 26.42], [-7.74, 4.97, 26.12], [-8.21, 2.46, 28.61], [-9.22, 5.26, 27.58], [-6.78, 5.28, 30.11], [-10.0, 5.33, 30.11], [-3.63, 4.93, 6.5], [-0.98, 0.54, 6.5], [-5.39, 4.47, 7.49], [-2.73, 1.0, 7.49], [-2.16, 4.85, 8.93], [-4.81, 0.62, 8.93], [-5.04, 1.76, 10.05], [-2.39, 3.71, 10.05], [-1.17, 2.57, 9.83], [-3.83, 2.9, 9.83], [-4.97, 1.19, 11.55], [-2.32, 4.29, 11.55], [-2.63, 1.21, 12.56], [-5.29, 4.26, 12.56], [-1.2, 0.05, 13.85], [-3.86, 5.41, 13.85], [-3.86, 2.68, 13.86], [-1.2, 2.79, 13.86], [-5.29, 1.52, 15.14], [-2.63, 3.94, 15.14], [-2.26, 1.78, 16.25], [-4.92, 3.68, 16.25], [-5.03, 4.49, 17.64], [-2.37, 0.98, 17.64], [-1.13, 5.34, 17.64], [-3.79, 0.13, 17.64], [-4.92, 3.68, 19.03], [-2.26, 1.78, 19.03], [-2.63, 3.94, 20.13], [-5.29, 1.52, 20.13], [-1.2, 2.79, 21.41], [-3.86, 2.68, 21.41], [-3.86, 5.41, 21.43], [-1.2, 0.05, 21.43], [-5.29, 4.26, 22.71], [-2.63, 1.21, 22.71], [-1.96, 4.56, 24.23], [-5.08, 0.84, 24.06], [-5.06, 1.86, 25.31], [-2.28, 3.49, 25.4], [-1.13, 2.28, 25.31], [-3.75, 2.83, 25.0], [-4.95, 1.36, 26.85], [-2.32, 3.84, 27.0], [-2.0, 2.05, 28.23], [-5.24, 3.02, 28.25], [-0.52, 5.41, 30.11], [-3.64, 5.34, 30.1], [-14.25, 4.93, 6.5], [-11.6, 0.54, 6.5], [-0.08, 4.47, 7.49], [-13.35, 1.0, 7.49], [-12.78, 4.85, 8.93], [-15.43, 0.62, 8.93], [-15.66, 1.76, 10.05], [-13.01, 3.71, 10.05], [-11.79, 2.57, 9.83], [-14.45, 2.9, 9.83], [-15.59, 1.19, 11.55], [-12.94, 4.29, 11.55], [-13.25, 1.21, 12.56], [-15.91, 4.26, 12.56], [-11.82, 0.05, 13.85], [-14.48, 5.41, 13.85], [-14.48, 2.68, 13.86], [-11.82, 2.79, 13.86], [-15.91, 1.52, 15.14], [-13.25, 3.94, 15.14], [-12.88, 1.78, 16.25], [-15.54, 3.68, 16.25], [-15.65, 4.49, 17.64], [-12.99, 0.98, 17.64], [-11.75, 5.34, 17.64], [-14.41, 0.13, 17.64], [-15.54, 3.68, 19.03], [-12.88, 1.78, 19.03], [-13.25, 3.94, 20.13], [-15.91, 1.52, 20.13], [-11.82, 2.79, 21.41], [-14.48, 2.68, 21.41], [-14.48, 5.41, 21.43], [-11.82, 0.05, 21.43], [-15.91, 4.26, 22.71], [-13.25, 1.21, 22.71], [-12.84, 4.74, 24.02], [-15.53, 1.03, 23.6], [-15.56, 1.68, 25.07], [-13.05, 3.72, 25.21], [-11.86, 2.59, 25.0], [-14.5, 2.96, 25.04], [-14.97, 0.62, 26.17], [-12.89, 4.18, 26.76], [-13.16, 0.73, 27.31], [-15.03, 2.88, 28.71], [-11.58, 2.59, 30.07], [-13.12, 5.36, 30.01], [-10.01, 5.33, 43.9], [-11.6, 4.43, 41.34], [-10.01, 3.52, 40.07], [-10.01, 5.34, 38.76], [-11.6, 4.44, 36.25], [-10.01, 5.33, 33.77], [-10.01, 3.52, 32.44], [-11.61, 4.4, 31.1], [-13.2, 5.33, 43.9], [-14.79, 4.43, 41.34], [-13.19, 3.52, 40.07], [-13.19, 5.34, 38.76], [-14.79, 4.44, 36.25], [-13.19, 5.36, 33.75], [-13.2, 3.54, 32.42], [-14.8, 4.48, 31.13], [-11.61, 2.6, 43.9], [-13.19, 1.7, 41.34], [-11.6, 0.79, 40.07], [-11.6, 2.61, 38.76], [-13.19, 1.7, 36.25], [-11.6, 2.61, 33.76], [-11.6, 0.8, 32.42], [-13.2, 1.72, 31.08], [-0.46, 5.33, 43.9], [-2.04, 4.43, 41.34], [-0.45, 3.52, 40.07], [-0.45, 5.34, 38.76], [-2.04, 4.44, 36.25], [-0.45, 5.34, 33.77], [-0.45, 3.56, 32.45], [-2.04, 4.38, 31.01], [-14.79, 2.6, 43.9], [-0.45, 1.7, 41.34], [-14.79, 0.79, 40.07], [-14.79, 2.61, 38.76], [-0.45, 1.7, 36.25], [-14.78, 2.63, 33.75], [-14.79, 0.81, 32.44], [-0.46, 1.68, 31.2], [-3.64, 5.33, 43.9], [-5.23, 4.43, 41.34], [-3.63, 3.52, 40.07], [-3.63, 5.34, 38.76], [-5.23, 4.44, 36.25], [-3.62, 5.33, 33.77], [-3.62, 3.52, 32.47], [-5.2, 4.4, 31.16], [-2.05, 2.6, 43.9], [-3.64, 1.7, 41.34], [-2.04, 0.79, 40.07], [-2.04, 2.61, 38.76], [-3.64, 1.7, 36.25], [-2.04, 2.61, 33.75], [-2.07, 0.75, 32.44], [-3.64, 1.67, 31.12], [-6.83, 5.33, 43.9], [-8.42, 4.43, 41.34], [-6.82, 3.52, 40.07], [-6.82, 5.34, 38.76], [-8.41, 4.44, 36.25], [-6.82, 5.31, 33.79], [-6.81, 3.5, 32.47], [-8.38, 4.42, 31.15], [-5.23, 2.6, 43.9], [-6.82, 1.7, 41.34], [-5.23, 0.79, 40.07], [-5.23, 2.61, 38.76], [-6.82, 1.7, 36.25], [-5.22, 2.58, 33.77], [-5.2, 0.74, 32.46], [-6.78, 1.64, 31.17], [-8.42, 2.6, 43.9], [-10.01, 1.7, 41.34], [-8.41, 0.79, 40.07], [-8.41, 2.61, 38.76], [-10.01, 1.7, 36.25], [-8.41, 2.59, 33.76], [-8.39, 0.75, 32.44], [-10.01, 1.69, 31.15]], "relaxed_positions_A": [[-8.94, 4.93, 6.5], [-6.29, 0.54, 6.5], [-10.7, 4.47, 7.49], [-8.04, 1.0, 7.49], [-7.47, 4.85, 8.93], [-10.12, 0.62, 8.93], [-10.35, 1.76, 10.05], [-7.7, 3.71, 10.05], [-6.48, 2.57, 9.83], [-9.14, 2.9, 9.83], [-10.28, 1.19, 11.55], [-7.63, 4.29, 11.55], [-7.94, 1.21, 12.56], [-10.6, 4.26, 12.56], [-6.51, 0.05, 13.85], [-9.17, 5.41, 13.85], [-9.17, 2.68, 13.86], [-6.51, 2.79, 13.86], [-10.6, 1.52, 15.14], [-7.94, 3.94, 15.14], [-7.57, 1.78, 16.25], [-10.23, 3.68, 16.25], [-10.34, 4.49, 17.64], [-7.68, 0.98, 17.64], [-6.44, 5.34, 17.64], [-9.1, 0.13, 17.64], [-10.23, 3.68, 19.03], [-7.57, 1.78, 19.03], [-7.94, 3.94, 20.13], [-10.6, 1.52, 20.13], [-6.51, 2.79, 21.41], [-9.17, 2.68, 21.41], [-9.17, 5.41, 21.43], [-6.51, 0.05, 21.43], [-10.6, 4.26, 22.71], [-7.94, 1.21, 22.71], [-7.74, 4.3, 23.55], [-10.18, 1.06, 23.7], [-10.38, 1.82, 25.1], [-7.74, 3.76, 25.06], [-6.42, 2.8, 25.23], [-9.11, 2.85, 25.34], [-10.62, 0.85, 26.35], [-7.73, 4.99, 26.11], [-8.16, 2.47, 28.67], [-9.2, 5.28, 27.58], [-6.8, 5.25, 30.1], [-10.03, 5.3, 30.08], [-3.63, 4.93, 6.5], [-0.98, 0.54, 6.5], [-5.39, 4.47, 7.49], [-2.73, 1.0, 7.49], [-2.16, 4.85, 8.93], [-4.81, 0.62, 8.93], [-5.04, 1.76, 10.05], [-2.39, 3.71, 10.05], [-1.17, 2.57, 9.83], [-3.83, 2.9, 9.83], [-4.97, 1.19, 11.55], [-2.32, 4.29, 11.55], [-2.63, 1.21, 12.56], [-5.29, 4.26, 12.56], [-1.2, 0.05, 13.85], [-3.86, 5.41, 13.85], [-3.86, 2.68, 13.86], [-1.2, 2.79, 13.86], [-5.29, 1.52, 15.14], [-2.63, 3.94, 15.14], [-2.26, 1.78, 16.25], [-4.92, 3.68, 16.25], [-5.03, 4.49, 17.64], [-2.37, 0.98, 17.64], [-1.13, 5.34, 17.64], [-3.79, 0.13, 17.64], [-4.92, 3.68, 19.03], [-2.26, 1.78, 19.03], [-2.63, 3.94, 20.13], [-5.29, 1.52, 20.13], [-1.2, 2.79, 21.41], [-3.86, 2.68, 21.41], [-3.86, 5.41, 21.43], [-1.2, 0.05, 21.43], [-5.29, 4.26, 22.71], [-2.63, 1.21, 22.71], [-1.99, 4.63, 24.29], [-5.06, 0.82, 24.06], [-5.05, 1.86, 25.29], [-2.31, 3.51, 25.4], [-1.14, 2.33, 25.27], [-3.75, 2.84, 24.94], [-4.9, 1.39, 26.85], [-2.39, 3.75, 27.02], [-1.99, 1.92, 28.23], [-5.15, 3.04, 28.23], [-0.55, 5.37, 30.08], [-3.68, 5.3, 30.05], [-14.25, 4.93, 6.5], [-11.6, 0.54, 6.5], [-0.08, 4.47, 7.49], [-13.35, 1.0, 7.49], [-12.78, 4.85, 8.93], [-15.43, 0.62, 8.93], [-15.66, 1.76, 10.05], [-13.01, 3.71, 10.05], [-11.79, 2.57, 9.83], [-14.45, 2.9, 9.83], [-15.59, 1.19, 11.55], [-12.94, 4.29, 11.55], [-13.25, 1.21, 12.56], [-15.91, 4.26, 12.56], [-11.82, 0.05, 13.85], [-14.48, 5.41, 13.85], [-14.48, 2.68, 13.86], [-11.82, 2.79, 13.86], [-15.91, 1.52, 15.14], [-13.25, 3.94, 15.14], [-12.88, 1.78, 16.25], [-15.54, 3.68, 16.25], [-15.65, 4.49, 17.64], [-12.99, 0.98, 17.64], [-11.75, 5.34, 17.64], [-14.41, 0.13, 17.64], [-15.54, 3.68, 19.03], [-12.88, 1.78, 19.03], [-13.25, 3.94, 20.13], [-15.91, 1.52, 20.13], [-11.82, 2.79, 21.41], [-14.48, 2.68, 21.41], [-14.48, 5.41, 21.43], [-11.82, 0.05, 21.43], [-15.91, 4.26, 22.71], [-13.25, 1.21, 22.71], [-12.97, 4.72, 24.02], [-15.58, 1.06, 23.54], [-15.62, 1.63, 25.04], [-13.05, 3.69, 25.24], [-11.78, 2.67, 25.02], [-14.41, 2.77, 25.13], [-15.19, 0.53, 26.14], [-12.94, 4.22, 26.77], [-13.32, 0.82, 27.1], [-15.05, 2.82, 28.7], [-11.6, 2.58, 30.05], [-13.16, 5.33, 30.03], [-10.03, 5.31, 43.92], [-11.62, 4.42, 41.37], [-10.03, 3.5, 40.09], [-10.03, 5.33, 38.79], [-11.62, 4.42, 36.28], [-10.03, 5.31, 33.76], [-10.04, 3.5, 32.41], [-11.63, 4.39, 31.08], [-13.22, 5.31, 43.92], [-14.81, 4.42, 41.37], [-13.21, 3.5, 40.09], [-13.21, 5.33, 38.79], [-14.81, 4.42, 36.28], [-13.22, 5.33, 33.74], [-13.21, 3.52, 32.39], [-14.83, 4.49, 31.12], [-11.63, 2.58, 43.92], [-13.21, 1.68, 41.37], [-11.62, 0.77, 40.09], [-11.62, 2.59, 38.79], [-13.21, 1.69, 36.28], [-11.62, 2.59, 33.76], [-11.62, 0.76, 32.41], [-13.19, 1.68, 31.12], [-0.47, 5.31, 43.92], [-2.06, 4.42, 41.37], [-0.47, 3.5, 40.09], [-0.47, 5.33, 38.79], [-2.06, 4.42, 36.28], [-0.47, 5.33, 33.76], [-0.48, 3.54, 32.42], [-2.08, 4.45, 31.1], [-14.81, 2.58, 43.92], [-0.47, 1.68, 41.37], [-14.81, 0.77, 40.09], [-14.81, 2.59, 38.79], [-0.47, 1.69, 36.28], [-14.81, 2.61, 33.74], [-14.81, 0.79, 32.43], [-0.48, 1.67, 31.21], [-3.66, 5.31, 43.92], [-5.25, 4.42, 41.37], [-3.65, 3.5, 40.09], [-3.65, 5.33, 38.79], [-5.25, 4.42, 36.28], [-3.64, 5.31, 33.75], [-3.64, 3.49, 32.42], [-5.24, 4.44, 31.2], [-2.07, 2.58, 43.92], [-3.66, 1.68, 41.37], [-2.06, 0.77, 40.09], [-2.06, 2.59, 38.79], [-3.66, 1.69, 36.28], [-2.06, 2.59, 33.76], [-2.09, 0.75, 32.44], [-3.67, 1.68, 31.1], [-6.85, 5.31, 43.92], [-8.43, 4.42, 41.37], [-6.84, 3.5, 40.09], [-6.84, 5.33, 38.79], [-8.43, 4.42, 36.28], [-6.84, 5.3, 33.79], [-6.83, 3.49, 32.46], [-8.41, 4.42, 31.17], [-5.25, 2.58, 43.92], [-6.84, 1.68, 41.37], [-5.25, 0.77, 40.09], [-5.25, 2.59, 38.79], [-6.84, 1.69, 36.28], [-5.24, 2.57, 33.77], [-5.22, 0.74, 32.47], [-6.81, 1.62, 31.21], [-8.44, 2.58, 43.92], [-10.03, 1.68, 41.37], [-8.43, 0.77, 40.09], [-8.43, 2.59, 38.79], [-10.03, 1.69, 36.28], [-8.43, 2.57, 33.76], [-8.42, 0.74, 32.45], [-10.06, 1.66, 31.17]], "largest_force_eV_per_A": 0.077}, "notes_on_the_results": {"known_limit": "Against measurements of liquid metals on crystals with a gap, this method's works of separation did worse than predicting no change. They are those of ideal, clean faces, and can be many times the measured ones, above all on diamond, SiC and nitrides. Our DFT code often warns that a k-mesh, which is shifted off Γ, lacks the crystal's symmetry. For 107 bulk crystals with that warning, the HSE06 gaps were within 0.1 eV of VASP's. Its effect on the slabs is untested. ", "warnings": ["Bi₂SiO₅'s bare levels, and so the dipole, are those of its partly filled plane, and may be far from a real surface's. So may the line-up, where the crystals hardly bond.", "The joined cell has rearranged, moving an atom of O in Bi₂SiO₅ by 2.7 Å, and another search could end elsewhere.", "The crystals have begun to react or mix, and the values include that. These atoms have lost at least half of their shortest bonds to their own crystal, and are bonded to the other: 4 Bi of Bi₂SiO₅ (from O to Zr) and 6 O of Bi₂SiO₅ (from Bi to Zr)."]}, "run_times": ["structure search with the learned potential PET-MAD and D3 (224 atoms): 910 s on 16 vCPUs (AMD EPYC).", "r²SCAN+rVV10 potentials and edges of a bulk crystal in our DFT code (16 atoms): 6 s on 16 vCPUs (AMD EPYC).", "HSE06 band edges of a bulk crystal in our DFT code (16 atoms): 21 s on 16 vCPUs (AMD EPYC).", "r²SCAN+rVV10 relaxation of a slab in our DFT code, 3 runs (80 to 224 atoms): 185 to 1,865 s each on 16 vCPUs (AMD EPYC).", "r²SCAN+rVV10 single point of a slab in our DFT code (224 atoms): 281 s on 60 vCPUs (Intel Xeon).", "r²SCAN+rVV10 single point of a slab in our DFT code, 2 runs (80 to 144 atoms): 126 to 167 s each on 16 vCPUs (AMD EPYC, Intel Xeon)."]}